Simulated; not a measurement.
{"formula": "MgZn13", "space_group": "Fm-3c", "property": "Bader charges", "method": {"name": "r²SCAN, with Bader's analysis of the density", "program": "our DFT code", "known_error": "In our tests on over 100 crystals, our DFT code's and VASP's mean charges of an element differed by 0.01 e in the median, and by about 0.3 e at most, in perchlorates, where our DFT code's match a calculation with all the electrons."}, "notes": ["A Bader charge is not an oxidation state: in a salt it's usually smaller, and in an alloy it also counts how the atoms share the space.", "Our own script averages the atoms' charges, and gives any maximum of the density on a bond between two like atoms of a non-metal or metalloid to those atoms.", "Electrons between the atoms, as in an electride, count as an atom's unless the density has a maximum there."], "structure": {"cell": {"a": 12.011}, "sites": [["Mg", "8a", 0.25, 0.25, 0.25], ["Zn", "8b", 0, 0, 0], ["Zn", "96i", 0, 0.1197, 0.1805]], "relaxed_in": "r²SCAN", "starting_structure": "a guess, made by putting other elements into another crystal's structure, and relaxing or resizing it with learned potentials"}, "values": {"mean_charges_e": {"Mg": 1.45, "Zn": -0.11}, "mean_basin_volumes_Å3": {"Mg": 10.5, "Zn": 15.8}}, "ground_state": {"method": "r²SCAN", "program": "our DFT code", "energy_above_hull_meV_per_atom": 29, "magnetic_order": "none"}, "run_times": {"this_property": ["Our DFT code, r²SCAN single point with Bader charges (28 atoms, 6×6×6 k-mesh): 25 s on 16 vCPUs (Intel Xeon)."]}}